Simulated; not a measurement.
{"material": "amorphous Si₈₂La₁₃Al₅ oxynitride with 19% N", "family": "silicate, aluminate and oxynitride glasses", "design": {"Al": 5, "Mg": 0, "Sr": 0, "La": 13, "Y": 0, "Sc": 0, "Ta": 0, "Ti": 0, "nitrogen": 19}, "nominal_atomic_percent": {"Si": 29.88, "La": 4.74, "Al": 1.82, "O": 51.48, "N": 12.08}, "method": "One small cell of this glass, which a learned potential quenched from the melt. r²SCAN in the DFT code relaxed the atoms without spin, in a cell whose volume the potential had set, and HSE06 was run on the result. A gap lies between a cell's highest filled and lowest empty levels at Γ, so tail and defect states count. The formation energy is from the elements' crystals and O₂ and N₂ molecules, with no correction. The quench is many orders of magnitude faster than any real melt's, and the glass has no hydrogen or pores, so a deposited film may be denser or lighter. This composition may crystallise, unmix or lose nitrogen when it is really melted.", "check_against_measurements": "None of these values has been checked against measurements.", "atoms_in_the_cell": {"Al": 1, "La": 4, "N": 9, "O": 40, "Si": 23}, "shows_crystalline_order": false, "formation_energy_ev_per_atom": -2.6, "r2scan_gap_ev": 3.589, "hse06_gap_ev": 4.63, "relaxation": {"converged": true, "steps": 12, "energy_change_ev": -0.197, "largest_force_left_ev_per_angstrom": 0.039}, "structure_from_the_learned_potential": {"cubic_cell_side_angstrom": 10.257, "positions_angstrom": {"Al": [[5.94, 3.594, 6.805]], "La": [[7.658, 1.145, 9.89], [6.843, 9.977, 5.555], [2.788, 9.707, 0.458], [8.847, 4.757, 3.908]], "N": [[9.077, 9.92, 6.567], [0.868, 3.556, 10.055], [8.453, 9.298, 9.387], [1.542, 10.236, 5.957], [6.443, 0.805, 3.441], [4.461, 4.657, 6.308], [4.127, 7.407, 7.376], [2.027, 3.603, 7.368], [2.75, 7.294, 10.181]], "O": [[0.368, 6.194, 0.493], [3.769, 3.271, 10.197], [3.165, 9.983, 8.164], [2.791, 8.817, 3.994], [5.605, 6.801, 5.119], [6.268, 8.51, 3.322], [5.98, 9.969, 7.659], [2.519, 4.984, 1.424], [4.413, 10.045, 1.908], [9.784, 10.071, 3.897], [1.715, 7.018, 2.569], [2.5, 3.554, 4.591], [1.036, 9.997, 1.714], [5.803, 3.198, 8.55], [5.98, 2.243, 5.633], [8.325, 6.726, 4.876], [0.69, 9.052, 8.298], [8.996, 5.018, 8.982], [8.93, 7.437, 7.487], [0.295, 7.921, 5.411], [9.671, 2.957, 7.764], [3.182, 1.094, 4.177], [6.766, 9.583, 1.012], [4.802, 8.547, 9.348], [4.293, 6.85, 2.878], [7.562, 4.298, 6.746], [4.29, 9.648, 5.933], [1.242, 1.276, 8.575], [4.722, 5.626, 9.278], [8.955, 0.978, 1.444], [2.951, 6.421, 5.055], [4.736, 3.0, 3.303], [7.296, 3.387, 3.662], [8.72, 4.744, 1.267], [6.25, 4.382, 0.588], [2.393, 2.527, 2.063], [9.02, 8.605, 1.793], [9.892, 5.336, 6.393], [7.423, 6.962, 0.419], [6.803, 5.948, 2.712]], "Si": [[1.89, 6.435, 1.034], [2.89, 7.26, 3.646], [9.778, 10.039, 2.208], [4.564, 9.139, 7.676], [0.971, 2.884, 8.383], [7.236, 5.537, 1.164], [9.303, 8.963, 7.986], [2.361, 3.539, 0.759], [5.912, 9.876, 2.413], [9.411, 6.923, 6.033], [4.029, 7.093, 9.106], [7.98, 8.506, 0.538], [5.089, 4.115, 9.693], [2.94, 3.957, 6.113], [2.979, 10.017, 5.036], [4.308, 6.353, 6.05], [3.201, 2.535, 3.49], [1.623, 10.231, 7.66], [6.106, 2.35, 3.965], [8.984, 4.418, 7.462], [5.781, 6.976, 3.51], [0.01, 9.578, 5.389], [9.921, 4.829, 0.05]]}}, "structure_relaxed_by_dft": {"cubic_cell_side_angstrom": 10.257, "positions_angstrom": {"Al": [[5.912, 3.596, 6.792]], "La": [[7.975, 1.217, 10.03], [6.889, 9.873, 5.525], [2.864, 9.741, 0.397], [8.755, 4.88, 3.988]], "N": [[9.118, 9.838, 6.607], [0.836, 3.56, 10.044], [8.582, 9.323, 9.469], [1.566, 10.227, 5.961], [6.499, 0.853, 3.422], [4.454, 4.678, 6.276], [4.064, 7.4, 7.336], [2.084, 3.588, 7.4], [2.682, 7.342, 10.16]], "O": [[0.315, 6.184, 0.481], [3.726, 3.245, 10.196], [3.237, 10.074, 8.117], [2.718, 8.828, 3.941], [5.549, 6.839, 5.056], [6.26, 8.551, 3.274], [6.03, 9.819, 7.572], [2.495, 5.017, 1.36], [4.465, 10.107, 1.865], [9.831, 9.966, 3.94], [1.642, 6.98, 2.563], [2.48, 3.517, 4.615], [1.086, 9.809, 1.706], [5.752, 3.255, 8.531], [5.925, 2.242, 5.64], [8.293, 6.808, 5.042], [0.787, 9.07, 8.331], [8.935, 4.96, 8.981], [9.077, 7.387, 7.647], [0.348, 7.862, 5.486], [9.697, 2.95, 7.734], [3.194, 1.082, 4.141], [6.834, 9.648, 0.996], [4.756, 8.531, 9.303], [4.241, 6.937, 2.801], [7.566, 4.249, 6.707], [4.289, 9.605, 5.873], [1.234, 1.283, 8.582], [4.578, 5.616, 9.244], [9.116, 0.937, 1.577], [2.93, 6.412, 4.989], [4.724, 3.007, 3.306], [7.28, 3.434, 3.739], [8.65, 4.741, 1.253], [6.158, 4.455, 0.569], [2.352, 2.564, 2.077], [8.999, 8.54, 1.856], [9.88, 5.31, 6.399], [7.385, 6.989, 0.402], [6.752, 5.984, 2.698]], "Si": [[1.84, 6.467, 1.004], [2.837, 7.273, 3.603], [9.868, 9.905, 2.271], [4.566, 9.115, 7.619], [0.98, 2.88, 8.376], [7.18, 5.564, 1.143], [9.399, 8.954, 8.053], [2.342, 3.554, 0.765], [5.945, 9.946, 2.385], [9.45, 6.927, 6.149], [3.95, 7.11, 9.076], [7.997, 8.519, 0.567], [5.011, 4.138, 9.665], [2.951, 3.937, 6.117], [2.985, 10.004, 5.007], [4.266, 6.367, 6.001], [3.193, 2.534, 3.488], [1.686, 10.245, 7.658], [6.091, 2.362, 3.987], [8.97, 4.39, 7.45], [5.714, 7.043, 3.454], [0.057, 9.519, 5.438], [9.866, 4.823, 0.047]]}}, "run_times": ["a learned potential's quench at 7 K/ps in LAMMPS, 4 melts to a run, 4 runs (398 to 403 atoms): 3,097 to 4,918 s each on 4 vCPUs (AMD EPYC, Intel Xeon).", "a learned potential's quench of 6 small cells in LAMMPS (82 atoms): 295 s on 4 vCPUs (AMD EPYC).", "r²SCAN relaxation, 6 runs (77 to 82 atoms): 29 to 69 s each on 16 vCPUs (AMD EPYC, Intel Xeon).", "r²SCAN single point, 6 runs (77 to 82 atoms): 5 to 18 s each on 16 vCPUs (AMD EPYC, Intel Xeon).", "HSE06 single point, 6 runs (77 to 82 atoms): 13 to 22 s each on 16 vCPUs (AMD EPYC, Intel Xeon)."]}